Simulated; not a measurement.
{"property": "binding of a point defect to a dislocation", "host": "Mo", "host_structure": "bcc", "dislocation": "1/2⟨111⟩ edge dislocation", "burgers_vector": "1/2⟨111⟩, 2.71 Å long", "line": "⟨112⟩", "glide_plane": "{110}", "defect": "S in place of Mo", "series": ["Substitutes for Mo, and its vacancy, at the 1/2⟨111⟩ edge dislocation in Mo, by defect", "S in place of Mo at the dislocations of Mo, by dislocation", "Substitutional S at the 1/2⟨111⟩ edge dislocation in bcc elements, by host"], "definition": "The defect's energy in the perfect crystal less that at its best place found at the core, each over the same cell without it, so that a positive value means attraction. The defect is defined by the atoms added and removed, and may take any shape.", "cell": "A periodic cell of 609 atoms, 7.7 Å long along the line, has two straight dislocations of opposite sign. Each lies 24 Å from the nearest other, and the cell was strained to cancel its mean normal stresses across the line, which leaves shear stresses of up to 0.1 GPa. One dislocation takes the defect.", "method": "Plane-wave PAW DFT in our DFT code, at 0 K, with no vibrations or spin–orbit coupling. Every run has a cutoff of 330 eV (the middle of its fade, and below the program's default for many elements) and Gaussian smearing of 0.25 eV. PBEsol relaxed the structures, at its own lattice. The values in r²SCAN and RPBE are single points on those, scaled to each one's own volume. Each supercell's energy follows our DFT code's search for lower electronic states, magnetic ones included. The reference is a perfect supercell of 216 atoms with the same length along the line. Forces are under 0.02 eV/Å, with the atoms over 11 Å across the line from the defect held, on a 1×1×2 k-mesh that is shifted by a quarter step. Half-shifted meshes of 2×2×8 and 3×3×8 in the two cells, run from the same moments with no new search, change PBEsol's binding by +0.09 eV, which is added to each method's value. They also decide between places within 0.08 eV.", "search": "At the core the learned potential PET-MAD made 48 relaxations, from unlike sites and from random leaps. DFT relaxed 6 structures: the lowest of those and some sites picked for their strain or bonding. The perfect crystal was searched likewise, with 3 in DFT.", "known_errors": "This kind of calculation narrowly missed its check against measurements. r²SCAN gave 9 of 13 bindings within a factor of 1.5 (median error 18%), while H in Al, N in Fe, O in Ta and Ag in Al were 36 to 70% too weak. Differences between like cases had 13 of 16 signs right, but a median error of 53%, where 50% was allowed. That covers only the hosts Al, Fe, Ni, Cu, Ag, Ta and W. In a test with embedded-atom potentials, this cell bound a vacancy 6% more strongly in W and 2% more strongly in Fe than a cell over twice as wide. In 5 DFT repeats, a line at least half as long again changed the binding by 0.015 eV (3%) on average. In 11 random cases, a search twice as wide and from another seed changed none by over 0.03 eV (3%). On nine bindings in Al, Cu, Mo and W, eight of them in smaller cells, r²SCAN in VASP differed by 0.012 eV (2%) on average, and by at most 0.035 eV (9%). On 27 in Al, Nb and Ta it differed by 0.029 eV (4%) on average, and most for Fe, whose moments differed too: by 0.12 eV (14%) in Ta, and by 0.23 eV in Nb, where our DFT code found no binding. In 58 tests of r²SCAN, PBEsol and RPBE on small cells, these settings gave forces within 0.5% of those at 600 eV with the default cores.", "binding_energy_eV": {"PBEsol": 1.83, "r²SCAN": 2.07, "RPBE": 1.83}, "agreement": "All find attraction. They span 0.24 eV, or 13% of their mean size.", "by_place": {"about": "PBEsol's binding at each unlike place that it relaxed, on the relaxations' mesh, plus the finer meshes' change of the best place's binding. So the other rows can be 0.1 eV off.", "columns": ["x from the core's middle (Å)", "y", "the clean site's volume (% over the crystal's)", "nearest atoms", "binding (eV)"], "rows": [[-0.1, -0.3, -3.3, "8 Mo at 2.33–2.91 Å", 1.83], [-1.9, -0.7, -2.7, "7 Mo at 2.32–2.72 Å", 1.63], [-0.1, 1.9, 15.5, "7 Mo at 2.45–2.89 Å", 1.08], [-0.2, -2.8, -4.9, "11 Mo at 2.49–3.11 Å", 0.64], [-4.7, -14.0, 0.0, "11 Mo at 2.55–3.15 Å", -0.01, "between the dislocations"]]}, "structures_in_PBEsol": {"about": "Of the main states. Atoms are given in Å from the guest, with z along the line, and at the core y normal to {110}. The crystal's nearest neighbours are 2.71 Å apart. A Löwdin charge depends on its basis, and suits only a comparison of the two places.", "clean_core": {"atoms_unlike_the_crystal's_by_common_neighbour_analysis_in_7.67_ang_of_line": {"other": 12}}, "at_the_core": {"ang_from_the_core's_middle": 0.3, "side": "the extra half-plane's (compressed)", "clean_site's_Voronoi_volume_percent_over_the_crystal's": -3.3, "nearest_atoms": "8 Mo at 2.33–2.91 Å", "ang_off_its_site": 0.41, "host_atoms_that_moved_over_0.3_bonds": 0, "Lowdin_charge_e": 0.04, "moment_added_to_the_cell_muB": 0.0, "atoms": ["S 0.00 0.00 0.00", "Mo 2.29 -0.28 0.30", "Mo -2.33 -0.24 0.13", "Mo -0.74 2.06 -1.10", "Mo 0.54 1.98 1.44", "Mo -0.84 -0.36 -2.37", "Mo 1.57 -0.35 -2.31", "Mo 0.76 -0.35 2.78", "Mo 0.81 -2.59 -1.06", "Mo -0.90 -2.57 1.46", "Mo -1.64 -0.33 2.72", "Mo -1.75 -2.58 -1.08", "Mo 1.66 -2.58 1.50", "Mo 2.64 2.05 -1.04", "Mo -2.75 2.07 1.44"]}, "in_the_perfect_crystal": {"nearest_atoms": "11 Mo at 2.55–3.14 Å", "ang_off_its_site": 0.14, "host_atoms_that_moved_over_0.3_bonds": 0, "Lowdin_charge_e": -0.05, "moment_added_to_the_cell_muB": 0.0, "atoms": ["S 0.00 0.00 0.00", "Mo 0.83 -2.11 -1.15", "Mo -0.95 0.06 -2.40", "Mo 2.61 0.06 0.12", "Mo 0.83 2.24 -1.15", "Mo -0.95 -2.12 1.37", "Mo -2.74 0.06 0.10", "Mo 0.83 0.06 2.65", "Mo -0.96 2.26 1.39", "Mo 1.77 0.06 -2.50", "Mo -1.90 -2.18 -1.18", "Mo 1.76 -2.18 1.42", "Mo -1.89 2.30 -1.17", "Mo 1.75 2.30 1.42", "Mo -1.88 0.07 2.69"]}}, "run_times": ["PBEsol relaxation of the host alone in the dipole's cell, with a search for lower electronic states, in our DFT code (609 atoms): 185 s on one H200.", "a search of a defect's sites and shapes, with the learned potential PET-MAD, 2 runs (216 to 609 atoms): 75 to 127 s each on 16 vCPUs (Intel Xeon).", "PBEsol relaxation of the defect in the dipole's cell, with a search for lower electronic states, in our DFT code, 6 runs (609 atoms): 168 to 194 s each on one H200.", "PBEsol single point of the host alone in the dipole's cell, on a finer mesh, in our DFT code (609 atoms): 98 s on one H100.", "PBEsol single point of the defect in the dipole's cell, on a finer mesh, in our DFT code (609 atoms): 77 s on one H200.", "r²SCAN single point of the defect in the dipole's cell, with a search for lower electronic states, in our DFT code (609 atoms): 336 s on one H200.", "r²SCAN single point of the host alone in the dipole's cell, with a search for lower electronic states, in our DFT code (609 atoms): 339 s on one H100.", "RPBE single point of the defect in the dipole's cell, with a search for lower electronic states, in our DFT code (609 atoms): 148 s on one H200.", "RPBE single point of the host alone in the dipole's cell, with a search for lower electronic states, in our DFT code (609 atoms): 151 s on one H200.", "PBEsol relaxation of the host alone in the perfect supercell, with a search for lower electronic states, in our DFT code (216 atoms): 730 s on 16 vCPUs (AMD EPYC).", "PBEsol relaxation of the defect in the perfect supercell, with a search for lower electronic states, in our DFT code, 3 runs (216 atoms): 809 to 1,048 s each on 16 vCPUs (AMD EPYC).", "PBEsol single point of the host alone in the perfect supercell, on a finer mesh, in our DFT code (216 atoms): 25 s on one H200.", "PBEsol single point of the defect in the perfect supercell, on a finer mesh, in our DFT code (216 atoms): 36 s on one H200.", "r²SCAN single point of the defect in the perfect supercell, with a search for lower electronic states, in our DFT code (216 atoms): 1,728 s on 16 vCPUs (AMD EPYC).", "r²SCAN single point of the host alone in the perfect supercell, with a search for lower electronic states, in our DFT code (216 atoms): 1,361 s on 16 vCPUs (AMD EPYC).", "RPBE single point of the defect in the perfect supercell, with a search for lower electronic states, in our DFT code (216 atoms): 1,207 s on 16 vCPUs (AMD EPYC).", "RPBE single point of the host alone in the perfect supercell, with a search for lower electronic states, in our DFT code (216 atoms): 723 s on 16 vCPUs (AMD EPYC)."]}